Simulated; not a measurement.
{"property": "how strain changes a point defect's energies", "host": "rock-salt MgO", "formula": "MgO", "defect": "Sc on a site of Mg paired with a vacancy of Mg", "symbol": "Sc_Mg–v_Mg", "method": "Plane-wave PAW DFT, in a supercell of 160 sites with one k-point away from Γ, Gaussian smearing of 0.01 eV and no symmetry, at 0 K and without vibrations, dispersion or spin–orbit coupling. Each charge starts from its own lowest site, structure and spin, which a search of many sites, rebonded shapes and random moves had found in r²SCAN and HSE06, without strain and with an older build. HSE06 relaxed the atoms to 0.005 eV/Å without strain, and to 0.01 at each strain of the series. DD-r²SCAN, r²SCAN and HSEsol each moved the atoms again, without strain. Each method has its own lattice and elastic constants, and its cutoff's middle is 510 eV in HSE06, 570 eV in DD-r²SCAN, 570 eV in r²SCAN and 570 eV in HSEsol. DD-r²SCAN is a dielectric-dependent global hybrid on r²SCAN, whose 33.3% of exact exchange is the inverse of r²SCAN's optical permittivity. G₀W₀ gives only the slope of the host's gap, on r²SCAN's orbitals and lattice and among 6×6×6 k-points. Each relaxed cell was searched for lower electronic states, with an open shell's net spin held. A strained one starts from the unstrained structure and magnetic order, so another form may come lower under strain. Dipoles come from the stress less the perfect supercell's, averaged over the defect's own symmetry. Charged formation energies have Kumagai and Oba's correction, with r²SCAN's static permittivity and its slope in the strain. Their dipoles take the band edge's own slope, in place of the program's estimated offset.", "known_error": "Against measurements, and as a share of their mean size, HSE06 missed the volumes of 12 dopants in Si, Ge, GaAs and diamond by 20% on average, the pressure shifts of 16 levels in Si, Ge, GaAs and InP by 19%, and the traceless dipoles of 6 defects in Si and diamond by 26%, with every clear sign right. Most of those levels' shifts are largely the band's own. No other host was checked, and so no oxide or nitride.", "definitions": "Strain and stress are positive in tension. The conventional cell's a lies along x and its b in the plane of x and y, and tensors are listed as xx, yy, zz, yz, xz and xy. The elastic dipole is minus the formation energy's slope in the strain, with the atoms' chemical potentials fixed. The relaxation volume is that energy's slope in the pressure, where 1 Å³ is 6.24 meV/GPa. It's the crystal's change of volume at a fixed number of sites. An atom's listed neighbours are only its nearest, and may leave out bonds that are over about a tenth longer. So these volumes and the series leave out the new site that a vacancy's atom may take elsewhere, which its formation volume and enthalpy would include. A charged defect's values depend on where its electrons go, and have the Fermi level tied to the valence band's top unless they name the conduction band. Where a strain splits either edge, dipoles and slopes take its mean, while the series takes the highest valence state and the lowest conduction one. Under biaxial strain the crystal is a film on the named plane with a free face, and under uniaxial stress a bar along the named direction with free sides, both by linear elasticity. Planes or directions that are alike in HSE06 are listed apart where another method tells them apart. They may be alike only by chance. Otherwise that method's state has less symmetry, or a slight distortion was averaged away in HSE06, and then which of them is singled out is arbitrary. Slopes are for the printed orientation under each equivalent plane or direction. The series takes at each sign the one that lowers the energy most, as if the defect could turn. Each charge is oriented and turned by itself, so the difference of two charges' printed slopes needn't be a level's.", "notes": ["By the search it can also take the charge +2, at which it wasn't strained.", "All the methods share a supercell and k-point that needn't have the host's symmetry. Where an unpaired electron has nearly equal orbitals to choose from, that can pick one or turn the dipole.", "In r²SCAN the dipole of the charge +1 has other axes than in HSE06, so that state has turned or taken another distortion.", "r²SCAN has no value for the charge 0, since its spin was shared out differently."], "host_crystal": {"space_group": "Fm-3m", "a_b_c_Å": {"HSE06": [4.202, 4.202, 4.202], "DD-r²SCAN": [4.166, 4.166, 4.166], "r²SCAN": [4.204, 4.204, 4.204], "HSEsol": [4.175, 4.175, 4.175]}, "volume_per_atom_Å3": {"HSE06": 9.27, "DD-r²SCAN": 9.04, "r²SCAN": 9.29, "HSEsol": 9.1}, "bulk_modulus_GPa": {"HSE06": 167, "DD-r²SCAN": 181, "r²SCAN": 167, "HSEsol": 173}, "elastic_constants_in_HSE06_GPa": {"C11": 306, "C12": 97, "C44": 155}, "band_gap_eV": {"HSE06": 6.55, "DD-r²SCAN": 8.94, "r²SCAN": 5.69, "HSEsol": 6.69}, "gap_under_pressure_meV_per_GPa": {"HSE06": 64.5, "DD-r²SCAN": 64.7, "r²SCAN": 61.2, "HSEsol": 63.3, "G₀W₀": 73.0}, "dipole_to_add_per_unit_charge_for_the_conduction_band_in_HSE06_eV": [10.8, 10.8, 10.8, 0.0, 0.0, 0.0]}, "states": [{"charge": 1, "net_spin_μB": 2, "structure_in_HSE06": {"point_group_within_0.04_Å": "mm2", "in_words": "One Sc has 6 O at 2.04 to 2.18 Å and 4 Mg at 2.94 Å, and lies on a site of Mg, which in the perfect crystal has 6 neighbours at a mean 2.10 Å. A site of Mg, which in the perfect crystal has 6 neighbours at a mean 2.10 Å, is empty, with 6 O at 2.10 to 2.23 Å from its middle. The largest moments, in μB, are 0.72 on O, 0.72 on O, 0.11 on O and 0.10 on O.", "nearest_atoms_Å": ["Sc 0.00 1.01 -1.01", "O 0.00 -1.01 -1.22", "O 0.00 1.22 1.01", "O 0.00 -1.02 3.11", "O 0.00 -3.11 1.02", "O -2.09 1.08 -1.08", "O 2.10 1.08 -1.08", "O 0.00 3.18 -1.10", "O 0.00 1.10 -3.19", "O -2.21 -1.02 1.02", "O 2.20 -1.02 1.02", "Mg -2.09 -1.05 -1.04", "Mg 2.09 1.05 1.05", "Mg 2.09 -1.05 -1.05", "Mg -2.10 1.05 1.05"]}, "Bader_charges_and_volumes_in_HSE06": "Sc +2.10 e and 7.9 Å³; the perfect host's Mg +1.74 e and 4.5 Å³; the perfect host's O -1.74 e and 14.1 Å³", "elastic_dipole_eV": {"HSE06": [6.5, 5.3, 5.3, 0.5, 0.0, 0.0], "DD-r²SCAN": [8.5, 6.5, 6.5, 1.1, 0.0, 0.0], "r²SCAN": [4.8, 4.4, 4.4, -0.3, 0.7, 0.7], "HSEsol": [5.9, 4.9, 4.9, 0.4, 0.0, 0.0]}, "relaxation_volume_Å3": {"HSE06": 5.5, "DD-r²SCAN": 6.3, "r²SCAN": 4.4, "HSEsol": 4.9}, "relaxation_volume_with_the_Fermi_level_at_the_conduction_band_Å3": {"HSE06": 15.8, "DD-r²SCAN": 16.7, "r²SCAN": 14.2, "HSEsol": 15.0}, "slopes_of_the_formation_energy": {"meV_per_%_of_biaxial_strain": {"(0 0 1), (0 1 0)": {"HSE06": -84, "DD-r²SCAN": -111, "r²SCAN": -65, "HSEsol": -78}, "(1 0 0)": {"HSE06": -64, "DD-r²SCAN": -79, "r²SCAN": -59, "HSEsol": -62}}, "meV_per_%_of_strain_under_uniaxial_stress": {"[1 1 0], [1 0 1]": {"HSE06": -40, "DD-r²SCAN": -52, "r²SCAN": -38, "HSEsol": -37}, "[1 -1 0], [1 0 -1]": {"HSE06": -40, "DD-r²SCAN": -52, "r²SCAN": -24, "HSEsol": -37}, "[0 1 1]": {"HSE06": -36, "DD-r²SCAN": -48, "r²SCAN": -24, "HSEsol": -33}, "[0 1 -1]": {"HSE06": -25, "DD-r²SCAN": -25, "r²SCAN": -32, "HSEsol": -25}}}}, {"charge": 0, "net_spin_μB": 1, "structure_in_HSE06": {"point_group_within_0.04_Å": "m", "in_words": "One Sc has 6 O at 2.02 to 2.18 Å, and lies on a site of Mg, which in the perfect crystal has 6 neighbours at a mean 2.10 Å. A site of Mg, which in the perfect crystal has 6 neighbours at a mean 2.10 Å, is empty, with 6 O at 2.10 to 2.24 Å from its middle. The largest moments, in μB, are 0.73 on O.", "nearest_atoms_Å": ["Sc 0.00 1.01 -1.01", "O 0.00 1.22 1.00", "O 0.00 -1.01 -1.23", "O 0.00 -3.11 1.01", "O -2.10 1.08 -1.09", "O 2.10 1.08 -1.09", "O 0.00 1.10 -3.19", "O 0.00 3.18 -1.10", "O -2.23 -1.02 1.00", "O 0.00 -1.02 3.24", "O 2.23 -1.02 1.00"]}, "Bader_charges_and_volumes_in_HSE06": "Sc +2.09 e and 7.9 Å³", "elastic_dipole_eV": {"HSE06": [6.3, 3.6, 5.5, 0.1, 0.0, 0.0], "DD-r²SCAN": [7.5, 4.3, 6.6, 0.4, 0.0, 0.0], "HSEsol": [6.0, 3.3, 5.3, 0.0, 0.0, 0.0]}, "relaxation_volume_Å3": {"HSE06": 4.9, "DD-r²SCAN": 5.4, "HSEsol": 4.5}, "slopes_of_the_formation_energy": {"meV_per_%_of_biaxial_strain": {"(0 0 1)": {"HSE06": -64, "DD-r²SCAN": -79, "HSEsol": -61}, "(0 1 0)": {"HSE06": -95, "DD-r²SCAN": -114, "HSEsol": -93}, "(1 0 0)": {"HSE06": -51, "DD-r²SCAN": -64, "HSEsol": -49}}, "meV_per_%_of_strain_under_uniaxial_stress": {"[1 1 0], [1 -1 0]": {"HSE06": -30, "DD-r²SCAN": -37, "HSEsol": -28}, "[1 0 -1], [1 0 1]": {"HSE06": -45, "DD-r²SCAN": -54, "HSEsol": -43}, "[0 1 1]": {"HSE06": -25, "DD-r²SCAN": -34, "HSEsol": -23}, "[0 1 -1]": {"HSE06": -24, "DD-r²SCAN": -26, "HSEsol": -23}}}}, {"charge": -1, "net_spin_μB": 0, "structure_in_HSE06": {"point_group_within_0.1_Å": "mm2", "in_words": "One Sc has 6 O at 2.02 to 2.18 Å, and lies on a site of Mg, which in the perfect crystal has 6 neighbours at a mean 2.10 Å. A site of Mg, which in the perfect crystal has 6 neighbours at a mean 2.10 Å, is empty, with 6 O at 2.24 Å from its middle.", "nearest_atoms_Å": ["Sc 0.00 1.01 -1.01", "O 0.00 -1.00 -1.23", "O 0.00 1.23 1.00", "O -2.10 1.09 -1.09", "O 2.10 1.09 -1.09", "O 0.00 1.10 -3.19", "O 0.00 3.19 -1.10", "O -2.24 -1.00 1.00", "O 0.00 -1.01 3.25", "O 0.00 -3.25 1.01", "O 2.24 -1.00 1.00"]}, "Bader_charges_and_volumes_in_HSE06": "Sc +2.09 e and 7.9 Å³", "elastic_dipole_eV": {"HSE06": [6.5, 5.4, 5.4, 0.5, 0.0, 0.0], "DD-r²SCAN": [7.2, 6.1, 6.1, 0.6, 0.0, 0.0], "r²SCAN": [6.2, 5.2, 5.2, 0.5, 0.0, 0.0], "HSEsol": [6.3, 5.3, 5.3, 0.5, 0.0, 0.0]}, "relaxation_volume_Å3": {"HSE06": 5.6, "DD-r²SCAN": 5.8, "r²SCAN": 5.3, "HSEsol": 5.2}, "relaxation_volume_with_the_Fermi_level_at_the_conduction_band_Å3": {"HSE06": -4.8, "DD-r²SCAN": -4.6, "r²SCAN": -4.5, "HSEsol": -4.9}, "slopes_of_the_formation_energy": {"meV_per_%_of_biaxial_strain": {"(0 0 1), (0 1 0)": {"HSE06": -85, "DD-r²SCAN": -97, "r²SCAN": -82, "HSEsol": -84}, "(1 0 0)": {"HSE06": -67, "DD-r²SCAN": -79, "r²SCAN": -65, "HSEsol": -67}}, "meV_per_%_of_strain_under_uniaxial_stress": {"[1 1 0], [1 -1 0], [1 0 -1], [1 0 1]": {"HSE06": -40, "DD-r²SCAN": -45, "r²SCAN": -39, "HSEsol": -39}, "[0 1 1]": {"HSE06": -37, "DD-r²SCAN": -44, "r²SCAN": -36, "HSEsol": -37}, "[0 1 -1]": {"HSE06": -27, "DD-r²SCAN": -30, "r²SCAN": -26, "HSEsol": -26}}}}], "levels": [{"transition": "(+1/0)", "above_the_valence_band_eV": {"HSE06": 0.39, "DD-r²SCAN": 1.48, "HSEsol": 0.34}, "growth_of_its_distance_from_the_valence_band_meV_per_GPa": {"HSE06": -3, "DD-r²SCAN": -6, "HSEsol": -2}, "growth_of_its_distance_from_the_conduction_band_meV_per_GPa": {"HSE06": 68, "DD-r²SCAN": 70, "HSEsol": 66}}, {"transition": "(0/-1)", "above_the_valence_band_eV": {"HSE06": 0.74, "DD-r²SCAN": 1.86, "HSEsol": 0.69}, "growth_of_its_distance_from_the_valence_band_meV_per_GPa": {"HSE06": 4, "DD-r²SCAN": 2, "HSEsol": 5}, "growth_of_its_distance_from_the_conduction_band_meV_per_GPa": {"HSE06": 61, "DD-r²SCAN": 63, "HSEsol": 59}}], "agreement_of_the_methods": "Each of the defect's volumes and slopes has 3 to 4 methods. Of the 27 that aren't close to zero, they agree on every sign, and their range is a median 19% of the largest size. They differ on the order of the charges' volumes.", "series_in_HSE06": {"hydrostatic_pressure": {"volume_change_%": [-1.5, 0.0, 1.5], "pressure_GPa": [2.59, 0.0, -2.42], "band_gap_eV": [6.718, 6.554, 6.395], "charge_+1": {"change_in_formation_energy_meV": [82, 0, -85], "the_same_at_the_conduction_band_meV": [245, 0, -244], "mean_distance_from_Sc_to_its_6_nearest_O_Å": [2.095, 2.103, 2.111], "mean_distance_from_an_empty_site_of_Mg_to_its_neighbours_Å": [2.163, 2.179, 2.195]}, "charge_0": {"change_in_formation_energy_meV": [76, 0, -78], "mean_distance_from_Sc_to_its_6_nearest_O_Å": [2.095, 2.103, 2.111], "mean_distance_from_an_empty_site_of_Mg_to_its_neighbours_Å": [2.195, 2.21, 2.226]}, "charge_-1": {"change_in_formation_energy_meV": [86, 0, -87], "mean_distance_from_Sc_to_its_6_nearest_O_Å": [2.094, 2.102, 2.11], "mean_distance_from_an_empty_site_of_Mg_to_its_neighbours_Å": [2.224, 2.24, 2.256]}, "(+1/0)_above_the_valence_band_eV": [0.384, 0.39, 0.397], "(0/-1)_above_the_valence_band_eV": [0.747, 0.738, 0.729]}, "biaxial_strain_on_(0 0 1)_unless_another_is_named": {"strain_%": [-2.0, -1.0, 0.0, 1.0, 2.0], "stress_GPa": [-7.76, -3.63, 0.0, 3.2, 6.02], "volume_change_per_unit_strain": 1.36, "band_gap_eV": [6.792, 6.671, 6.554, 6.392, 6.232], "rise_of_the_valence_top_beyond_its_mean_slope_meV": [51, 29, 0, 15, 28], "charge_+1": {"plane": ["(1 0 0)", "(1 0 0)", null, "(0 0 1)", "(0 0 1)"], "change_in_formation_energy_meV": [173, 90, 0, -68, -139], "the_same_at_the_conduction_band_meV": [411, 207, 0, -231, -462], "mean_distance_from_Sc_to_its_6_nearest_O_Å": [2.088, 2.096, 2.103, 2.111, 2.118], "mean_distance_from_an_empty_site_of_Mg_to_its_neighbours_Å": [2.152, 2.166, 2.179, 2.194, 2.21]}, "charge_0": {"plane": ["(1 0 0)", "(1 0 0)", null, "(0 1 0)", "(0 1 0)"], "change_in_formation_energy_meV": [90, 48, 0, -95, -190], "mean_distance_from_Sc_to_its_6_nearest_O_Å": [2.087, 2.095, 2.103, 2.11, 2.117], "mean_distance_from_an_empty_site_of_Mg_to_its_neighbours_Å": [2.183, 2.197, 2.21, 2.225, 2.241]}, "charge_-1": {"plane": ["(1 0 0)", "(1 0 0)", null, "(0 0 1)", "(0 0 1)"], "change_in_formation_energy_meV": [70, 35, 0, -101, -207], "mean_distance_from_Sc_to_its_6_nearest_O_Å": [2.087, 2.094, 2.102, 2.109, 2.116], "mean_distance_from_an_empty_site_of_Mg_to_its_neighbours_Å": [2.212, 2.226, 2.24, 2.254, 2.269]}, "(+1/0)_above_the_valence_band_eV": [0.307, 0.348, 0.39, 0.364, 0.339], "(0/-1)_above_the_valence_band_eV": [0.718, 0.725, 0.738, 0.732, 0.721]}, "uniaxial_stress_along_[1 1 0]_unless_another_is_named": {"strain_%": [-1.0, 0.0, 1.0], "stress_GPa": [-3.36, 0.0, 3.15], "volume_change_per_unit_strain": 0.65, "band_gap_eV": [6.59, 6.554, 6.438], "rise_of_the_valence_top_beyond_its_mean_slope_meV": [33, 0, 45], "charge_+1": {"direction": ["[0 1 -1]", null, "[1 1 0]"], "change_in_formation_energy_meV": [50, 0, 0], "the_same_at_the_conduction_band_meV": [86, 0, -116], "mean_distance_from_Sc_to_its_6_nearest_O_Å": [2.101, 2.103, 2.107], "mean_distance_from_an_empty_site_of_Mg_to_its_neighbours_Å": [2.173, 2.179, 2.187]}, "charge_0": {"direction": ["[0 1 -1]", null, "[1 0 -1]"], "change_in_formation_energy_meV": [18, 0, -47], "mean_distance_from_Sc_to_its_6_nearest_O_Å": [2.1, 2.103, 2.106], "mean_distance_from_an_empty_site_of_Mg_to_its_neighbours_Å": [2.204, 2.21, 2.217]}, "charge_-1": {"direction": ["[0 1 -1]", null, "[1 1 0]"], "change_in_formation_energy_meV": [-9, 0, -88], "mean_distance_from_Sc_to_its_6_nearest_O_Å": [2.1, 2.102, 2.105], "mean_distance_from_an_empty_site_of_Mg_to_its_neighbours_Å": [2.233, 2.24, 2.247]}, "(+1/0)_above_the_valence_band_eV": [0.358, 0.39, 0.343], "(0/-1)_above_the_valence_band_eV": [0.711, 0.738, 0.698]}}, "run_times": ["HSE06 relaxation and search for lower states of the perfect supercell, in the DFT code (160 atoms): 27 s on one H100.", "HSE06 relaxation and search for lower states, in the DFT code, 3 runs (159 atoms): 25 to 54 s each on one H100.", "HSE06 relaxations and searches for lower states under strain of the perfect supercell, in the DFT code (160 atoms): 40 s on one H100.", "HSE06 relaxations and searches for lower states under strain of the perfect supercell, in the DFT code, 6 runs (160 atoms): 38 to 85 s each on one H200.", "HSE06 relaxations and searches for lower states under strain, in the DFT code, 3 runs (159 atoms): 146 to 220 s each on one H100.", "DD-r²SCAN relaxation and search for lower states of the perfect supercell, in the DFT code (160 atoms): 33 s on one H200.", "DD-r²SCAN relaxation and search for lower states, in the DFT code, 3 runs (159 atoms): 36 to 55 s each on one H100.", "r²SCAN relaxation and search for lower states of the perfect supercell, in the DFT code (160 atoms): 104 s on 8 vCPUs (AMD EPYC).", "r²SCAN relaxation and search for lower states, in the DFT code, 3 runs (159 atoms): 161 to 998 s each on 8 vCPUs (AMD EPYC 9755).", "HSEsol relaxation and search for lower states of the perfect supercell, in the DFT code (160 atoms): 41 s on one H200.", "HSEsol relaxation and search for lower states, in the DFT code, 3 runs (159 atoms): 36 to 54 s each on one H100."]}